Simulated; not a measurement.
{"formula": "Tl5AtCl4", "space_group": "C2/m", "property": "Bader charges", "method": {"name": "r²SCAN+rVV10, with Bader's analysis of the density", "program": "our DFT code", "known_error": "In our tests on over 100 crystals, our DFT code's and VASP's mean charges of an element differed by 0.01 e in the median, and by about 0.3 e at most, in perchlorates, where our DFT code's match a calculation with all the electrons."}, "notes": ["Sites are numbered by element in the order of the structure's list, and are given only where an element's atoms differ by 0.05 e or more.", "A Bader charge is not an oxidation state: in a salt it's usually smaller, and in an alloy it also counts how the atoms share the space.", "Our own script averages the atoms' charges, and gives any maximum of the density on a bond between two like atoms of a non-metal or metalloid to those atoms.", "The values leave out spin–orbit coupling.", "The remaining notes are on the crystal's structure and ground state.", "Nearly all the compounds of At from which the hull is built are copies of like elements' compounds, so a missing competing phase is likelier than usual.", "Spin–orbit coupling, left out unless a result names it, is strong in At. In our r²SCAN tests it raised four astatides' formation energies by 0.2 eV per At atom, lowered KAtF₄'s by as much, and narrowed the astatides' gaps by up to 0.9 eV.", "Without spin–orbit coupling, the gap in r²SCAN+rVV10 of a halide of Tl or Pb is typically about 10% too narrow.", "With spin–orbit coupling a gap in r²SCAN+rVV10 is usually too narrow, so it needn't be nearer the real one than the gap without."], "values": {"mean_charges_e": {"Tl": 0.68, "At": -0.49, "Cl": -0.73}, "charges_of_unlike_sites_e": {"Tl1": 0.72, "Tl2": 0.69, "Tl3": 0.66}, "mean_basin_volumes_Å3": {"Tl": 31.6, "At": 50.8, "Cl": 31.5}}, "structure": {"cell": {"a": 14.689, "b": 4.671, "c": 11.112, "beta": 118.43}, "sites": [["Tl", "2a", 0, 0, 0], ["Tl", "4i", 0.2047, 0, 0.8319], ["Tl", "4i", 0.3726, 0, 0.6044], ["At", "2c", 0, 0, 0.5], ["Cl", "4i", 0.2102, 0, 0.275], ["Cl", "4i", 0.4255, 0, 0.1262]], "relaxed_in": "r²SCAN+rVV10", "starting_structure": "a guess, made by putting other elements into another crystal's structure, with its cell estimated from like compounds, by learned potentials and a fit to DFT's volumes"}, "ground_state": {"method": "r²SCAN+rVV10", "program": "our DFT code", "energy_above_hull_meV_per_atom": 38, "magnetic_order": "none"}, "run_times": {"this_property": ["Our DFT code, r²SCAN+rVV10 single point with Bader charges (10 atoms, 120 k-points): 12 s on 16 vCPUs (Intel Xeon)."]}}